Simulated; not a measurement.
{"material": "P2₁/c La₂Si₂O₇(011) on F-43m BeSe(100)", "family": "junctions of semiconductors and insulators", "design": {"substrate": "BeSe", "film": "La2Si2O7", "fit": 1}, "method": "One abrupt interface between two stoichiometric slabs in vacuum, at 0 K, with the film strained to the substrate. Indices are on the axes of each space group's standard setting. Each crystal was relaxed beforehand in r²SCAN+rVV10 in VASP. The learned potential PET-MAD ranked its faces and endings, and with D3 chose the arrangement, and but for magnetic metals and some other magnets set the film's thinning and inner displacements and each slab's far face, which DFT holds as they are. r²SCAN+rVV10 in our DFT code (PAW, 480 eV, dipole correction) relaxed up to 6 Å on each side of the interface, and the same atoms of each slab alone, for up to three pairs of endings. The values are those of the pair with the highest work of separation less the cost of its two cuts, which is the potential's less what the bare slabs gain in DFT. Band edges are those of the unstrained bulk crystals in HSE06, plus any spin–orbit shift from r²SCAN in VASP, lined up by the atoms' potentials in each slab's middle, and followed to the interface along any field there.", "check_against_measurements": {"summary": "The valence offsets were compared with published measurements on 103 pairs, whatever face was measured, and the conduction offsets on 40, many of them derived from measured gaps. They were 0.91 and 0.93 eV off (root mean square). Half of the valence offsets were within 0.38 eV, but 19 missed by over 1 eV, and the worst by 3.9 eV. Sorted afterwards, those with a face that is said to be made neutral by a partly filled plane, or with a warning of a field, did no better than predicting no change, and those with a gap of over 6 eV were about 1.2 eV off. The work and the dipole are unchecked. About a fifth of the library was added after this comparison: most of its magnets, ordered alloys and semimetals, every crystal of over 24 atoms, and those with Pr, Nd or a noble gas.", "properties": {"valence offset": {"bar": "missed, with a mean error in a change of 0.92 eV, against a bar of 0.35 and 1.76 for predicting no change", "least_change_taken_as_resolved": "0.95 eV"}, "conduction offset": {"bar": "missed, with a mean error in a change of 0.70 eV, against a bar of 0.35 and 1.42 for predicting no change", "least_change_taken_as_resolved": "0.95 eV"}}}, "known_limit": "Our DFT code often warns that a k-mesh, which is shifted off Γ, lacks the crystal's symmetry. For 107 bulk crystals with that warning, the HSE06 gaps were within 0.1 eV of VASP's. Its effect on the slabs is untested.", "warnings": ["Only those faces of La₂Si₂O₇ that have small cells were tried, so it may have one of lower energy.", "Nothing tests how far the two crystals would react in time, or whether this interface could be grown. Other faces, endings or oxygen contents can give very different values."], "caution": "Some of these results are doubtful; see the notes after them.", "substrate": {"formula": "BeSe", "space_group": "F-43m", "lattice_lengths_A": [5.156, 5.156, 5.156], "face": "(100)", "cells_in_the_ending": 2, "outer_planes_before_relaxing": "Be, Se₂ at 1.3 Å, Be₂ at 2.6 Å", "on_the_relaxed_bare_face": "each element's outermost atom lies at a depth of 0.0 Å for Be and 0.1 Å for Se", "hse06_gap_eV": 3.34, "r2scan_rvv10_gap_without_spin_orbit_coupling_eV": 3.06, "spin_orbit_coupling_included": true, "bare_ionisation_energy_eV": 6.08, "bare_electron_affinity_eV": 2.75}, "film": {"formula": "La2Si2O7", "space_group": "P2_1/c", "lattice_lengths_A": [5.424, 8.746, 14.177], "face": "(011)", "cells_in_the_ending": 1, "outer_planes_before_relaxing": "La, La at 0.4 Å, O₂ at 0.9 Å, O₃ at 1.4 Å (the cut goes through a plane of La₂O, and leaves it partly filled, with La)", "on_the_relaxed_bare_face": "each element's outermost atom lies at a depth of 0.0 Å for La, 0.3 Å for O and 1.3 Å for Si", "note": "The lattice lengths are the unstrained crystal's, and the bare levels the strained film's.", "hse06_gap_eV": 6.95, "r2scan_rvv10_gap_without_spin_orbit_coupling_eV": 5.57, "spin_orbit_coupling_included": true, "bare_ionisation_energy_eV": 4.92, "bare_electron_affinity_eV": -2.02}, "fit": "1 cell of La₂Si₂O₇(011) on 6 of BeSe(100), with [100] along [001], in 79.7 Å² and 216 atoms; the film is strained by −2.0% and −5.0% in the plane and +2.8% along its normal", "values": {"valence_offset_eV": -2.48, "conduction_offset_eV": 1.13, "work_of_separation_J_per_m2": 1.62, "shortest_distance_across_A": 1.52, "interface_dipole_eV": -3.64, "alignment": "straddling (type I), with the lower conduction edge in BeSe and the higher valence edge in BeSe"}, "standard_errors": {}, "definitions": {"valence_offset_eV": "The film's valence edge less the substrate's.", "conduction_offset_eV": "The film's conduction edge less the substrate's.", "work_of_separation_J_per_m2": "The energy to part the interface into two relaxed slabs, with the film still strained.", "shortest_distance_across_A": "The shortest distance between an atom of the substrate and one of the film.", "interface_dipole_eV": "How far joining raises the film's levels against the substrate's, from where a common vacuum level puts them."}, "search": ["the learned potential PET-MAD, with D3's dispersion, relaxed 32 placings of 2 pairs of endings, and has a work of separation of 1.69 J/m² for this one", "BeSe(100) is made neutral by a partly filled outer plane, and ends, before relaxing and in 2 cells of its face, in Be, Se₂ at 1.3 Å, Be₂ at 2.6 Å", "La₂Si₂O₇ ends, before relaxing and in one cell of its face, in La, La at 0.4 Å, O₂ at 0.9 Å, O₃ at 1.4 Å (the cut goes through a plane of La₂O, and leaves it partly filled, with La)"], "other_endings": ["in the same DFT with BeSe ending in Se, Be₂ at 1.3 Å, Se₂ at 2.6 Å, which ranks 1.49 J/m² behind: valence offset +1.38 eV, conduction offset +4.99 eV, dipole −1.33 eV and work of separation 0.25 J/m², with a bare ionisation energy of 7.63 eV for BeSe and O–Se nearest across (its joined cell's furthest atom, of O, moved 0.84 Å; less sure, for next to no gap in the joined cell and states deep in a bare slab's gap)"], "bonding": "shortest distance across 1.52 Å (O–Be, the film's atom first); contacts within 1.17 times their covalent radii and 0.7 Å of both atoms' shortest: O–Be 3.8 per nm² at 1.52–1.54 Å, La–Se 6.3 per nm² at 2.88–3.48 Å", "structure": {"cell_A": [[3.645, 3.645, 0.0], [-10.936, 10.936, 0.0], [0.0, 0.0, 53.76]], "symbols": "Be Se Se Be Be Se Se Be Be Se Se Be Be Se Se Be Be Se Se Be Be Se Se Be Be Se Se Be Be Se Se Be Be Se Se Be Be Se Se Be Be Se Se Be Be Se Se Be Be Se Se Be Be Se Se Be Be Se Se Be Be Se Se Be Be Se Se Be Be Se Se Be Be Se Se Be Be Se Se Be Be Se Se Be La La O O O O O La O Si O O Si O Si Si O O O La O O O O La O O O Si Si O Si O O Si O La O O O O O La La La La O O O O O La O Si O O Si O Si Si O O O La O O O O La O O O Si Si O Si O O Si O La O O O O O La La La La O O O O O La O Si O O Si O Si Si O O O La O O O O La O O O Si Si O Si O O Si O La O O O O O La La", "substrate_atoms": 84, "positions_from_the_learned_potential_A": [[-1.81, 5.47, 7.06], [-1.82, 3.48, 7.13], [1.82, 3.81, 7.13], [-3.64, 3.65, 8.47], [0.0, 3.64, 8.47], [-0.01, 5.47, 9.77], [0.01, 1.82, 9.78], [-1.82, 5.47, 11.06], [-1.82, 1.82, 11.05], [-1.82, 3.65, 12.34], [1.82, 3.65, 12.34], [-3.65, 3.65, 13.63], [0.0, 3.65, 13.63], [0.0, 5.47, 14.92], [0.0, 1.82, 14.92], [-1.82, 5.47, 16.2], [-1.82, 1.82, 16.2], [-1.82, 3.65, 17.49], [1.82, 3.65, 17.49], [-0.01, 7.27, 18.74], [0.01, 3.6, 18.78], [0.03, 5.44, 20.02], [0.05, 1.8, 20.13], [-1.86, 5.4, 21.16], [1.85, 5.41, 21.34], [-1.93, 3.66, 22.53], [1.88, 3.67, 22.77], [-0.07, 4.17, 23.43], [-5.46, 9.12, 7.06], [-5.47, 7.12, 7.13], [-1.82, 7.46, 7.13], [-7.29, 7.29, 8.47], [-3.64, 7.29, 8.47], [-3.65, 9.11, 9.77], [-3.64, 5.47, 9.78], [-5.47, 9.11, 11.06], [-5.47, 5.47, 11.05], [-5.47, 7.29, 12.34], [-1.82, 7.29, 12.34], [-7.29, 7.29, 13.63], [-3.65, 7.29, 13.63], [-3.65, 9.11, 14.92], [-3.65, 5.47, 14.92], [-5.47, 9.11, 16.2], [-5.47, 5.47, 16.2], [-5.47, 7.29, 17.49], [-1.82, 7.29, 17.49], [-7.31, 7.32, 18.76], [-3.64, 7.32, 18.74], [-3.66, 9.14, 20.04], [-3.68, 5.48, 19.96], [-5.48, 9.03, 21.32], [-5.46, 5.56, 21.26], [-5.43, 7.24, 22.8], [-1.86, 7.28, 22.33], [-3.48, 7.41, 23.73], [-9.1, 12.76, 7.06], [-9.11, 10.77, 7.13], [-5.47, 11.11, 7.13], [-10.94, 10.94, 8.47], [-7.29, 10.93, 8.47], [-7.3, 12.76, 9.77], [-7.28, 9.11, 9.78], [-9.11, 12.76, 11.06], [-9.11, 9.11, 11.05], [-9.11, 10.94, 12.34], [-5.47, 10.94, 12.34], [0.0, 0.0, 13.63], [-7.29, 10.94, 13.63], [-7.29, 12.76, 14.92], [-7.29, 9.11, 14.92], [1.82, 1.82, 16.2], [-9.11, 9.11, 16.2], [-9.11, 10.94, 17.49], [-5.47, 10.94, 17.49], [-0.0, 0.0, 18.8], [-7.28, 10.97, 18.81], [-7.29, 12.8, 20.13], [-7.3, 9.11, 20.07], [-9.07, 12.71, 21.51], [-9.1, 9.23, 21.41], [-9.09, 10.94, 22.94], [-5.53, 10.91, 22.45], [-7.13, 10.98, 23.94], [-7.41, 11.56, 46.7], [-3.35, 7.5, 46.47], [-9.64, 11.69, 46.41], [-8.0, 13.68, 46.12], [-5.0, 5.29, 46.2], [-2.14, 6.03, 45.6], [-5.36, 12.14, 46.0], [0.65, 3.29, 45.32], [-5.27, 7.61, 45.12], [-10.64, 11.02, 45.33], [-7.32, 10.2, 44.93], [-3.55, 9.4, 45.07], [-5.63, 6.06, 44.92], [0.28, 5.5, 44.6], [-8.58, 9.21, 44.6], [-1.32, 5.38, 44.39], [-0.55, 1.26, 44.65], [-1.51, 3.78, 44.29], [-9.85, 10.17, 44.18], [-5.38, 9.48, 43.62], [-5.2, 5.63, 43.37], [-8.2, 8.24, 43.39], [1.16, 3.26, 43.14], [-1.84, 6.09, 43.01], [-1.74, 2.1, 42.67], [-8.4, 12.25, 42.08], [-5.63, 7.84, 41.91], [-6.6, 10.34, 41.7], [-5.75, 6.24, 41.97], [1.53, 2.55, 41.75], [-3.69, 9.6, 41.73], [-1.54, 5.64, 41.5], [0.04, 5.77, 41.13], [0.21, 2.02, 40.99], [-7.54, 11.43, 41.02], [-1.9, 4.11, 41.1], [-7.95, 8.29, 40.95], [2.17, 3.67, 40.78], [-5.03, 5.81, 40.59], [-2.24, 6.63, 40.46], [-6.58, 12.36, 40.09], [-8.41, 10.62, 39.9], [-4.05, 8.05, 39.77], [-3.84, 4.17, 39.54], [0.06, 3.95, 39.34], [-10.68, 11.01, 39.1], [-6.32, 8.44, 38.97], [-4.5, 10.35, 38.78], [2.1, 5.13, 38.41], [1.24, 2.31, 38.29], [-2.31, 8.1, 38.1], [-6.79, 10.77, 37.93], [-1.88, 4.01, 37.78], [-7.19, 7.63, 37.86], [-4.0, 6.11, 37.88], [-0.18, 6.01, 37.75], [-2.25, 2.49, 37.37], [-7.36, 13.12, 37.19], [-5.31, 5.56, 37.12], [-8.93, 12.83, 36.94], [-8.02, 8.75, 37.07], [-9.1, 11.23, 36.88], [-6.32, 6.79, 36.79], [-2.12, 6.08, 36.26], [-1.94, 2.13, 35.82], [-1.28, 8.44, 35.76], [-6.46, 10.89, 35.63], [1.49, 2.61, 35.57], [-9.27, 9.6, 35.13], [-5.06, 8.9, 34.6], [-2.27, 4.45, 34.52], [-3.36, 6.93, 34.32], [-2.46, 2.86, 34.45], [-6.07, 10.12, 34.28], [-0.38, 6.22, 34.2], [1.8, 2.26, 34.02], [-7.56, 13.33, 33.65], [-7.38, 9.58, 33.51], [-4.2, 8.05, 33.53], [-9.5, 11.67, 33.62], [-4.61, 4.91, 33.46], [-5.43, 11.23, 33.29], [-1.69, 2.43, 33.11], [1.1, 3.26, 32.98], [-3.24, 8.98, 32.61], [-5.07, 7.24, 32.42], [-0.71, 4.67, 32.29], [-0.5, 0.8, 32.06], [-7.54, 11.51, 31.85], [-7.34, 7.63, 31.62], [-2.98, 5.07, 31.49], [-1.16, 6.97, 31.3], [-5.5, 12.69, 30.93], [-6.36, 9.87, 30.8], [1.03, 4.72, 30.62], [-3.45, 7.39, 30.45], [-9.48, 11.57, 30.29], [-3.84, 4.24, 30.39], [-0.66, 2.75, 30.51], [-7.78, 13.56, 30.26], [-9.85, 10.04, 29.89], [-4.05, 9.74, 29.66], [-1.92, 2.19, 29.66], [-5.64, 9.47, 29.43], [-4.77, 5.33, 29.66], [-5.75, 7.86, 29.47], [-2.96, 3.41, 29.32], [1.23, 2.52, 28.73], [-9.39, 9.68, 28.41], [-1.29, 1.56, 28.32], [-3.25, 7.49, 27.9], [-6.24, 10.16, 28.08], [-6.08, 6.27, 27.78], [-1.53, 5.92, 26.66], [-9.96, 11.77, 26.8], [0.31, 3.92, 26.99], [-10.04, 10.15, 26.98], [-3.05, 6.61, 26.6], [-8.01, 13.58, 27.02], [-5.83, 9.75, 26.54], [-4.29, 10.11, 26.31], [-4.18, 5.49, 26.42], [-0.89, 4.49, 26.14], [-6.01, 8.17, 26.35], [2.46, 4.7, 26.0], [-2.95, 7.43, 25.16], [-5.69, 12.95, 25.84], [-6.69, 10.42, 25.29], [-0.19, 5.01, 24.72], [-2.02, 3.4, 25.86], [-7.8, 8.19, 24.79], [-0.39, 7.47, 24.8]], "relaxed_positions_A": [[-1.81, 5.47, 7.06], [-1.82, 3.48, 7.13], [1.82, 3.81, 7.13], [-3.64, 3.65, 8.47], [0.0, 3.64, 8.47], [-0.01, 5.47, 9.77], [0.01, 1.82, 9.78], [-1.82, 5.47, 11.06], [-1.82, 1.82, 11.05], [-1.82, 3.65, 12.34], [1.82, 3.65, 12.34], [-3.65, 3.65, 13.63], [0.0, 3.65, 13.63], [0.0, 5.47, 14.92], [0.0, 1.82, 14.92], [-1.82, 5.47, 16.2], [-1.82, 1.82, 16.2], [-1.82, 3.65, 17.49], [1.82, 3.65, 17.49], [-0.0, 7.27, 18.75], [0.01, 3.6, 18.79], [0.03, 5.44, 20.03], [0.05, 1.8, 20.13], [-1.86, 5.41, 21.18], [1.85, 5.41, 21.36], [-1.92, 3.66, 22.55], [1.89, 3.66, 22.79], [-0.05, 4.17, 23.45], [-5.46, 9.12, 7.06], [-5.47, 7.12, 7.13], [-1.82, 7.46, 7.13], [-7.29, 7.29, 8.47], [-3.64, 7.29, 8.47], [-3.65, 9.11, 9.77], [-3.64, 5.47, 9.78], [-5.47, 9.11, 11.06], [-5.47, 5.47, 11.05], [-5.47, 7.29, 12.34], [-1.82, 7.29, 12.34], [-7.29, 7.29, 13.63], [-3.65, 7.29, 13.63], [-3.65, 9.11, 14.92], [-3.65, 5.47, 14.92], [-5.47, 9.11, 16.2], [-5.47, 5.47, 16.2], [-5.47, 7.29, 17.49], [-1.82, 7.29, 17.49], [-7.31, 7.32, 18.76], [-3.64, 7.32, 18.75], [-3.66, 9.15, 20.05], [-3.68, 5.48, 19.97], [-5.48, 9.05, 21.33], [-5.46, 5.56, 21.28], [-5.43, 7.26, 22.81], [-1.87, 7.28, 22.35], [-3.49, 7.45, 23.77], [-9.1, 12.76, 7.06], [-9.11, 10.77, 7.13], [-5.47, 11.11, 7.13], [-10.94, 10.94, 8.47], [-7.29, 10.93, 8.47], [-7.3, 12.76, 9.77], [-7.28, 9.11, 9.78], [-9.11, 12.76, 11.06], [-9.11, 9.11, 11.05], [-9.11, 10.94, 12.34], [-5.47, 10.94, 12.34], [0.0, 0.0, 13.63], [-7.29, 10.94, 13.63], [-7.29, 12.76, 14.92], [-7.29, 9.11, 14.92], [1.82, 1.82, 16.2], [-9.11, 9.11, 16.2], [-9.11, 10.94, 17.49], [-5.47, 10.94, 17.49], [-0.0, 0.0, 18.8], [-7.28, 10.97, 18.81], [-7.29, 12.8, 20.12], [-7.3, 9.11, 20.07], [-9.06, 12.71, 21.52], [-9.1, 9.23, 21.41], [-9.07, 10.93, 22.94], [-5.53, 10.92, 22.47], [-7.13, 11.0, 23.99], [-7.4, 11.54, 46.74], [-3.34, 7.49, 46.51], [-9.63, 11.68, 46.45], [-8.0, 13.67, 46.16], [-4.99, 5.27, 46.24], [-2.14, 6.02, 45.64], [-5.35, 12.13, 46.04], [0.65, 3.28, 45.36], [-5.26, 7.6, 45.16], [-10.63, 11.01, 45.37], [-7.31, 10.18, 44.97], [-3.55, 9.39, 45.11], [-5.62, 6.05, 44.96], [0.28, 5.49, 44.64], [-8.58, 9.2, 44.64], [-1.32, 5.37, 44.43], [-0.54, 1.25, 44.69], [-1.5, 3.77, 44.33], [-9.84, 10.15, 44.22], [-5.38, 9.46, 43.66], [-5.19, 5.62, 43.41], [-8.19, 8.23, 43.43], [1.16, 3.25, 43.18], [-1.84, 6.07, 43.05], [-1.74, 2.08, 42.71], [-8.39, 12.23, 42.12], [-5.63, 7.83, 41.95], [-6.59, 10.32, 41.74], [-5.75, 6.22, 42.01], [1.54, 2.53, 41.79], [-3.69, 9.58, 41.77], [-1.53, 5.63, 41.54], [0.05, 5.75, 41.17], [0.22, 2.0, 41.03], [-7.53, 11.41, 41.06], [-1.9, 4.1, 41.14], [-7.94, 8.28, 40.99], [2.17, 3.65, 40.82], [-5.02, 5.79, 40.63], [-2.24, 6.62, 40.5], [-6.58, 12.34, 40.13], [-8.41, 10.6, 39.94], [-4.04, 8.04, 39.81], [-3.84, 4.16, 39.58], [0.06, 3.94, 39.38], [-10.67, 11.0, 39.14], [-6.31, 8.43, 39.01], [-4.49, 10.33, 38.82], [2.1, 5.11, 38.45], [1.24, 2.3, 38.33], [-2.3, 8.09, 38.14], [-6.78, 10.75, 37.97], [-1.88, 4.0, 37.81], [-7.19, 7.62, 37.9], [-3.99, 6.09, 37.92], [-0.18, 5.99, 37.79], [-2.25, 2.47, 37.41], [-7.36, 13.1, 37.23], [-5.31, 5.54, 37.16], [-8.93, 12.81, 36.98], [-8.02, 8.74, 37.1], [-9.1, 11.22, 36.92], [-6.32, 6.77, 36.83], [-2.11, 6.07, 36.3], [-1.94, 2.11, 35.86], [-1.28, 8.42, 35.8], [-6.45, 10.88, 35.67], [1.49, 2.6, 35.61], [-9.26, 9.58, 35.17], [-5.05, 8.88, 34.64], [-2.27, 4.44, 34.56], [-3.36, 6.92, 34.36], [-2.45, 2.84, 34.49], [-6.06, 10.11, 34.32], [-0.38, 6.2, 34.24], [1.81, 2.25, 34.06], [-7.55, 13.31, 33.69], [-7.38, 9.56, 33.55], [-4.19, 8.04, 33.57], [-9.49, 11.65, 33.66], [-4.6, 4.9, 33.5], [-5.43, 11.21, 33.33], [-1.68, 2.42, 33.15], [1.1, 3.24, 33.02], [-3.24, 8.97, 32.65], [-5.07, 7.22, 32.46], [-0.71, 4.66, 32.33], [-0.5, 0.78, 32.1], [-7.53, 11.5, 31.89], [-7.33, 7.62, 31.66], [-2.97, 5.05, 31.53], [-1.16, 6.95, 31.34], [-5.5, 12.67, 30.97], [-6.35, 9.86, 30.84], [1.04, 4.71, 30.66], [-3.44, 7.38, 30.49], [-9.47, 11.56, 30.33], [-3.84, 4.23, 30.43], [-0.66, 2.74, 30.56], [-7.78, 13.54, 30.3], [-9.84, 10.03, 29.93], [-4.05, 9.73, 29.69], [-1.92, 2.18, 29.71], [-5.64, 9.45, 29.47], [-4.77, 5.32, 29.7], [-5.74, 7.84, 29.51], [-2.95, 3.41, 29.36], [1.22, 2.52, 28.8], [-9.4, 9.67, 28.43], [-1.28, 1.55, 28.37], [-3.25, 7.48, 27.94], [-6.24, 10.14, 28.11], [-6.07, 6.25, 27.83], [-1.53, 5.92, 26.67], [-9.98, 11.75, 26.82], [0.31, 3.91, 27.03], [-10.06, 10.13, 27.01], [-3.05, 6.61, 26.62], [-8.03, 13.57, 27.07], [-5.82, 9.73, 26.58], [-4.29, 10.1, 26.36], [-4.18, 5.48, 26.42], [-0.88, 4.49, 26.16], [-5.99, 8.15, 26.39], [2.45, 4.7, 26.06], [-2.95, 7.44, 25.2], [-5.74, 12.93, 25.84], [-6.69, 10.39, 25.33], [-0.16, 4.99, 24.74], [-2.01, 3.39, 25.86], [-7.8, 8.17, 24.84], [-0.4, 7.45, 24.85]], "largest_force_eV_per_A": 0.042}, "notes_on_the_results": {"warnings": ["BeSe's bare levels, and so the dipole, are those of its partly filled plane, and may be far from a real surface's. So may the line-up, where the crystals hardly bond.", "Alone, the slab of La₂Si₂O₇ has states deep in its gap, as a face that isn't fully reconstructed does. Its bare levels, the dipole and the work may therefore be far from a real surface's, and so may the line-up where the crystals hardly bond."]}, "run_times": ["structure search with the learned potential PET-MAD and D3 (216 atoms): 763 s on 16 vCPUs (AMD EPYC).", "r²SCAN+rVV10 potentials and edges of a bulk crystal in our DFT code, 2 runs (2 to 44 atoms): 5 to 11 s each on 16 vCPUs (AMD EPYC, Intel Xeon).", "HSE06 band edges of a bulk crystal in our DFT code (2 atoms): 9 s on 16 vCPUs (AMD EPYC).", "HSE06 band edges of a bulk crystal in our DFT code (44 atoms): 19 s on 60 vCPUs (AMD EPYC).", "r²SCAN+rVV10 relaxation of a slab in our DFT code, 5 runs (84 to 216 atoms): 86 to 1,914 s each on 16 vCPUs (AMD EPYC, Intel Xeon).", "r²SCAN+rVV10 single point of a slab in our DFT code, 5 runs (84 to 216 atoms): 47 to 397 s each on 16 vCPUs (AMD EPYC, Intel Xeon)."]}